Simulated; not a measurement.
{"series": "Adsorption of the radicals CH3, NH2, OH and F on bare Cu₂O(111)", "what_changes": "the element", "about": "These values are gathered from the members' own records, and the series may have further members that aren't given here. A pair of members is compared in the methods that have both. The methods disagree on it if two put it in opposite orders, each by more than any stated margin, and it's otherwise too close to tell if one is within that margin. Signs are counted likewise. A percentage is null where the mean size is within the margin. Agreement between methods doesn't show that they're right.", "quantities": [{"quantity": "adsorption energy, in eV", "methods_and_checks": ["Plane-wave PAW DFT, with one adsorbate in a periodic slab's cell. A learned potential proposed the poses, r²SCAN+rVV10 relaxed the best, and the other functionals took its lowest structure, which they relaxed again on metals and left as it was elsewhere, so another form may be lower in them. Each value is for the lowest structure found in which the adsorbate stays whole, counted from the clean slab and the free adsorbate, and is negative for binding. A member that reacted in every start, or in effect in its lowest structure, is missing. Reactions weren't searched for and no barrier was calculated, so a member with no remark on a lower product may be only metastable too. Members can also differ in their cell, as each one's coverage shows, and unlike surfaces in their slab's thickness and in how fully they're ended."], "members": [{"member": "NH2", "note": "0.8 per nm²; N bonded to the surface's Cu at 1.85 Å; counted from a metastable form of the clean slab; its class is unchecked against measurements; its own record has a doubt", "r²SCAN+rVV10": -2.85, "rev-vdW-DF2": -2.78, "RPBE-D3": -2.7, "HSE06-D3": -2.78, "ωB97M-V": -2.8}, {"member": "OH", "note": "0.8 per nm²; O bonded to the surface's Cu at 1.83 Å; counted from a metastable form of the clean slab; its class is unchecked against measurements; its own record has a doubt", "r²SCAN+rVV10": -3.2, "rev-vdW-DF2": -3.14, "RPBE-D3": -2.89, "HSE06-D3": -2.93}, {"member": "F", "note": "0.8 per nm²; F bonded to the surface's Cu at 1.79 Å; counted from a metastable form of the clean slab; its class is unchecked against measurements; its own record has a doubt", "r²SCAN+rVV10": -4.07, "rev-vdW-DF2": -4.06, "RPBE-D3": -3.7, "HSE06-D3": -3.51}], "agreement": {"margin": 0.05, "all methods": {"on_each_member's_sign": {"agree": 3, "disagree": 0}, "on_each_pair's_order": {"agree": 3, "disagree": 0}}, "rev-vdW-DF2 against r²SCAN+rVV10": {"on_each_member's_sign": {"agree": 3, "disagree": 0}, "on_each_pair's_order": {"agree": 3, "disagree": 0}, "mean_difference": 0.0467, "mean_absolute_difference_as_percent_of_the_mean_size": 1.4, "mean_absolute_difference_in_changes_between_members_as_percent_of_their_mean_size": 4.9}, "RPBE-D3 against r²SCAN+rVV10": {"on_each_member's_sign": {"agree": 3, "disagree": 0}, "on_each_pair's_order": {"agree": 3, "disagree": 0}, "mean_difference": 0.277, "mean_absolute_difference_as_percent_of_the_mean_size": 8.2, "mean_absolute_difference_in_changes_between_members_as_percent_of_their_mean_size": 18.0}, "HSE06-D3 against r²SCAN+rVV10": {"on_each_member's_sign": {"agree": 3, "disagree": 0}, "on_each_pair's_order": {"agree": 3, "disagree": 0}, "mean_difference": 0.3, "mean_absolute_difference_as_percent_of_the_mean_size": 8.9, "mean_absolute_difference_in_changes_between_members_as_percent_of_their_mean_size": 40.2}}}]}